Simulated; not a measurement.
{"material": "I4/mcm Zr₂Si(101) on Pna2₁ CdP₂(100)", "family": "metals on semiconductors and insulators", "design": {"substrate": "CdP2", "film": "Zr2Si", "fit": 1}, "method": "One abrupt interface between two stoichiometric slabs in vacuum, at 0 K, with the film strained to the substrate. Each crystal was relaxed beforehand in r²SCAN+rVV10 in VASP. The learned potential PET-MAD ranked its faces and endings, and with D3 chose the arrangement, and but for a ferromagnet set the film's thinning and inner displacements and each slab's far face, which DFT holds as they are. r²SCAN+rVV10 in our DFT code (PAW, 480 eV, dipole correction) relaxed up to 6 Å on each side of the interface, and the same atoms of each slab alone, for up to three pairs of endings. The values are those of the pair with the highest work of separation less what its two cuts cost in the potential. Band edges are those of the unstrained bulk crystals in HSE06, plus any spin–orbit shift from r²SCAN in VASP, lined up by the atoms' potentials in each slab's middle, and followed to the interface along any field there.", "check_against_measurements": {"summary": "The barriers were compared with published measurements on 249 pairs, whatever face was measured and with a pair's two barriers related by its measured gap, and were 0.45 eV off for electrons and 0.53 for holes (root mean square), with the largest misses on wide gaps. Their differences between two substrates under one metal beat predicting none, though for electrons only narrowly without the gaps of over 5 eV, but those between two metals on one substrate didn't: they were 0.44 eV off against 0.38, though 70% of those measured at 0.2 eV or more had the right sign. The works were compared with those of 62 pairs, mostly from liquid drops on ceramics or glass and then raised by 28% (the median by which the solid metals' calculated surface energies exceed their liquids' measured surface tensions), and were 0.76 J/m² too high on average, most of all on nitrides, SiC and diamond, and their differences were worse than predicting none (1.04 against 0.54 J/m²). The dipole is unchecked. Where two metals' barriers were calculated to differ by 0.65 eV or more, the measured difference was typically a third of that, so a ranking of metals is the calculation's, and may not hold in real contacts. The 25 electron barriers that were calculated at 0.6 eV or less, with 1.5 eV or more for holes, were 0.5 eV too low on average. About a fifth of the library was added after this comparison: most of its magnets, ordered alloys and semimetals, every crystal of over 24 atoms, and those with Pr, Nd or a noble gas. Eleven electron barriers with those metals, seven of them Cr's, were then 0.77 eV off, or 0.43 without Cr on BN, which was 2.2 eV too low. Three more were stopped unfinished.", "properties": {"electron barrier": {"bar": "missed, with an error in a change of substrate of 0.63 eV, against a bar of 0.40 and 1.31 for predicting no change", "least_change_taken_as_resolved": "0.65 eV"}, "hole barrier": {"bar": "missed, with an error in a change of substrate of 0.80 eV, against a bar of 0.40 and 1.71 for predicting no change", "least_change_taken_as_resolved": "0.8 eV"}}, "failed": {"a barrier's change between two metals on one substrate": "an error of 0.44 eV, against a bar of 0.40 and 0.38 for predicting no change", "work of separation": "an error in a change of 1.04 J/m², against a bar of 0.45 and 0.54 for predicting no change"}}, "known_limit": "Against measurements of liquid metals on crystals with a gap, this method's works of separation did worse than predicting no change. They are those of ideal, clean faces, and can be many times the measured ones, above all on diamond, SiC and nitrides.", "warnings": ["Nothing tests whether the two crystals would react, or whether this interface could be grown. Other faces, endings or oxygen contents can give very different values."], "caution": "Some of these results are doubtful; see the notes after them.", "substrate": {"formula": "CdP2", "space_group": "Pna2_1", "lattice_lengths_A": [9.919, 5.402, 5.17], "face": "(100)", "cells_in_the_ending": 1, "outer_planes_before_relaxing": "Cd, P at 0.3 Å, P₂ at 1.5 Å, P at 2.7 Å", "hse06_gap_eV": 2.12, "spin_orbit_coupling_included": true, "bare_ionisation_energy_eV": 5.06, "bare_electron_affinity_eV": 2.94}, "film": {"formula": "Zr2Si", "space_group": "I4/mcm", "lattice_lengths_A": [6.619, 6.619, 5.284], "face": "(101)", "cells_in_the_ending": 1, "outer_planes_before_relaxing": "Zr, Si at 0.4 Å, Zr at 0.8 Å, Zr at 2.1 Å", "bare_work_function_eV": 3.32}, "fit": "4 cells of Zr₂Si(101) on 4 of CdP₂(100), with [1-1-1] along [010], in 111.7 Å² and 168 atoms; the film is strained by +0.6% and −1.0% in the plane and +0.3% along its normal", "values": {"electron_barrier_eV": 0.86, "hole_barrier_eV": 1.25, "work_of_separation_J_per_m2": 1.85, "shortest_distance_across_A": 2.52, "interface_dipole_eV": -0.48}, "standard_errors": {}, "definitions": {"electron_barrier_eV": "The substrate's conduction edge less the Fermi level.", "hole_barrier_eV": "The Fermi level less the substrate's valence edge.", "work_of_separation_J_per_m2": "The energy to part the interface into two relaxed slabs, with the film still strained.", "shortest_distance_across_A": "The shortest distance between an atom of the substrate and one of the film.", "interface_dipole_eV": "How far joining raises the film's levels against the substrate's, from where a common vacuum level puts them."}, "search": ["the learned potential PET-MAD, with D3's dispersion, relaxed 32 placings, and has a work of separation of 1.97 J/m² for this one", "CdP₂ ends, before relaxing and in one cell of its face, in Cd, P at 0.3 Å, P₂ at 1.5 Å, P at 2.7 Å", "Zr₂Si ends, before relaxing and in one cell of its face, in Zr, Si at 0.4 Å, Zr at 0.8 Å, Zr at 2.1 Å"], "other_endings": [], "bonding": "shortest distance across 2.52 Å (Si–Cd, the film's atom first); contacts within 1.17 times their covalent radii and 0.7 Å of both atoms' shortest: Si–Cd 3.6 per nm² at 2.52–2.74 Å, Zr–P 9.8 per nm² at 2.62–3.03 Å, Zr–Cd 12.5 per nm² at 2.80–3.27 Å", "structure": {"cell_A": [[0.0, 5.402, 0.0], [-20.68, 0.0, 0.0], [0.0, 0.0, 43.2]], "symbols": "Cd P P P P Cd Cd P P P P Cd Cd P P P P Cd Cd P P P P Cd Cd P P P P Cd Cd P P P P Cd Cd P P P P Cd Cd P P P P Cd Cd P P P P Cd Cd P P P P Cd Cd P P P P Cd Cd P P P P Cd Cd P P P P Cd Cd P P P P Cd Cd P P P P Cd Cd P P P P Cd Zr Si Zr Zr Si Zr Zr Si Zr Zr Si Zr Zr Si Zr Zr Si Zr Zr Si Zr Zr Si Zr Zr Si Zr Zr Si Zr Zr Si Zr Zr Si Zr Zr Si Zr Zr Si Zr Zr Si Zr Zr Si Zr Zr Si Zr Zr Si Zr Zr Si Zr Zr Si Zr Zr Si Zr Zr Si Zr Zr Si Zr Zr Si Zr", "substrate_atoms": 96, "positions_from_the_learned_potential_A": [[-12.72, 0.64, 6.88], [-10.99, 2.5, 6.59], [-12.1, 3.84, 7.88], [-14.8, 1.5, 8.04], [-13.72, 3.02, 9.14], [-15.5, 4.85, 9.48], [-12.92, 2.16, 11.38], [-11.13, 0.32, 11.71], [-12.15, 4.18, 12.83], [-14.74, 1.23, 12.96], [-13.72, 5.08, 14.08], [-15.51, 3.24, 14.42], [-12.92, 0.54, 16.33], [-11.13, 2.38, 16.67], [-12.15, 3.93, 17.79], [-14.74, 1.48, 17.92], [-13.72, 3.02, 19.04], [-15.51, 4.86, 19.38], [-12.81, 2.27, 21.41], [-11.09, 0.31, 21.58], [-11.59, 4.11, 23.02], [-14.65, 0.95, 22.88], [-13.68, 4.55, 23.58], [-15.54, 2.89, 24.53], [-7.55, 0.64, 6.88], [-5.82, 2.5, 6.59], [-6.93, 3.84, 7.88], [-9.63, 1.5, 8.04], [-8.55, 3.02, 9.14], [-10.33, 4.85, 9.48], [-7.75, 2.16, 11.38], [-5.96, 0.32, 11.71], [-6.98, 4.18, 12.83], [-9.57, 1.23, 12.96], [-8.55, 5.08, 14.08], [-10.34, 3.24, 14.42], [-7.75, 0.54, 16.33], [-5.96, 2.38, 16.67], [-6.98, 3.93, 17.79], [-9.57, 1.48, 17.92], [-8.55, 3.02, 19.04], [-10.34, 4.86, 19.38], [-7.54, 2.19, 21.07], [-5.75, 0.52, 21.59], [-7.24, 4.55, 22.31], [-9.58, 1.55, 22.56], [-8.32, 0.26, 23.86], [-10.67, 1.66, 24.8], [-2.38, 0.64, 6.88], [-0.65, 2.5, 6.59], [-1.76, 3.84, 7.88], [-4.46, 1.5, 8.04], [-3.38, 3.02, 9.14], [-5.16, 4.85, 9.48], [-2.58, 2.16, 11.38], [-0.79, 0.32, 11.71], [-1.81, 4.18, 12.83], [-4.4, 1.23, 12.96], [-3.38, 5.08, 14.08], [-5.17, 3.24, 14.42], [-2.58, 0.54, 16.33], [-0.79, 2.38, 16.67], [-1.81, 3.93, 17.79], [-4.4, 1.48, 17.92], [-3.38, 3.02, 19.04], [-5.17, 4.86, 19.38], [-2.7, 2.15, 21.3], [-0.88, 0.38, 21.58], [-2.19, 4.34, 22.49], [-4.38, 1.32, 23.16], [-3.53, 4.96, 24.17], [-6.73, 2.66, 23.88], [-17.89, 0.64, 6.88], [-16.16, 2.5, 6.59], [-17.27, 3.84, 7.88], [-19.97, 1.5, 8.04], [-18.89, 3.02, 9.14], [-20.67, 4.85, 9.48], [-18.09, 2.16, 11.38], [-16.3, 0.32, 11.71], [-17.32, 4.18, 12.83], [-19.91, 1.23, 12.96], [-18.89, 5.08, 14.08], [-20.68, 3.24, 14.42], [-18.09, 0.54, 16.33], [-16.3, 2.38, 16.67], [-17.32, 3.93, 17.79], [-19.91, 1.48, 17.92], [-18.89, 3.02, 19.04], [-20.68, 4.86, 19.38], [-18.1, 2.04, 21.31], [-16.36, 0.15, 21.68], [-17.28, 3.97, 22.85], [-19.89, 0.98, 22.93], [-19.15, 4.57, 23.94], [-0.59, 3.1, 23.84], [-19.71, 3.07, 36.61], [-1.79, 3.06, 36.39], [-1.1, 0.34, 35.91], [-19.09, 0.26, 34.7], [-18.31, 2.96, 34.28], [-0.4, 2.88, 33.92], [-1.04, 0.3, 32.61], [-19.32, 4.28, 32.22], [-18.57, 1.57, 31.85], [-0.41, 2.88, 30.54], [-20.33, 0.18, 30.17], [-17.94, 4.18, 29.77], [-18.57, 1.61, 28.51], [-0.62, 1.48, 28.08], [-20.53, 4.18, 27.76], [-17.88, 4.22, 26.28], [-1.62, 2.73, 26.16], [-19.88, 1.26, 25.65], [-14.54, 1.72, 36.61], [-17.3, 1.71, 36.39], [-16.61, 4.39, 35.91], [-13.92, 4.31, 34.7], [-13.14, 1.61, 34.28], [-15.91, 1.52, 33.92], [-16.55, 4.35, 32.61], [-14.15, 2.93, 32.22], [-13.4, 0.22, 31.85], [-15.94, 1.55, 30.55], [-15.17, 4.24, 30.18], [-12.78, 2.83, 29.78], [-13.42, 0.28, 28.53], [-16.19, 0.18, 28.08], [-15.4, 2.89, 27.74], [-12.82, 2.86, 26.46], [-17.22, 1.47, 26.14], [-14.77, 0.22, 25.65], [-9.37, 0.36, 36.61], [-12.13, 0.36, 36.39], [-11.44, 3.04, 35.91], [-8.75, 2.96, 34.7], [-7.97, 0.26, 34.28], [-10.74, 0.17, 33.92], [-11.38, 3.0, 32.61], [-8.98, 1.58, 32.22], [-8.23, 4.27, 31.85], [-10.76, 0.18, 30.56], [-9.99, 2.88, 30.17], [-7.6, 1.45, 29.75], [-8.25, 4.26, 28.44], [-11.02, 4.23, 28.08], [-10.25, 1.52, 27.75], [-7.62, 1.39, 26.36], [-12.11, 0.08, 26.2], [-9.71, 4.22, 25.58], [-4.2, 4.42, 36.61], [-6.96, 4.41, 36.39], [-6.27, 1.69, 35.91], [-3.58, 1.61, 34.7], [-2.8, 4.31, 34.28], [-5.57, 4.23, 33.92], [-6.21, 1.65, 32.61], [-3.81, 0.22, 32.22], [-3.06, 2.92, 31.85], [-5.59, 4.21, 30.52], [-4.82, 1.51, 30.15], [-2.42, 0.1, 29.77], [-3.05, 2.92, 28.47], [-5.83, 2.81, 28.02], [-5.05, 0.12, 27.69], [-2.36, 0.08, 26.46], [-6.82, 4.09, 26.12], [-4.35, 2.74, 25.58]], "relaxed_positions_A": [[-12.72, 0.64, 6.88], [-10.99, 2.5, 6.59], [-12.1, 3.84, 7.88], [-14.8, 1.5, 8.04], [-13.72, 3.02, 9.14], [-15.5, 4.85, 9.48], [-12.92, 2.16, 11.38], [-11.13, 0.32, 11.71], [-12.15, 4.18, 12.83], [-14.74, 1.23, 12.96], [-13.72, 5.08, 14.08], [-15.51, 3.24, 14.42], [-12.92, 0.54, 16.33], [-11.13, 2.38, 16.67], [-12.15, 3.93, 17.79], [-14.74, 1.48, 17.92], [-13.72, 3.02, 19.04], [-15.51, 4.86, 19.38], [-12.77, 2.34, 21.43], [-11.07, 0.34, 21.58], [-11.53, 4.15, 23.06], [-14.55, 0.97, 22.92], [-13.64, 4.54, 23.57], [-15.57, 2.83, 24.58], [-7.55, 0.64, 6.88], [-5.82, 2.5, 6.59], [-6.93, 3.84, 7.88], [-9.63, 1.5, 8.04], [-8.55, 3.02, 9.14], [-10.33, 4.85, 9.48], [-7.75, 2.16, 11.38], [-5.96, 0.32, 11.71], [-6.98, 4.18, 12.83], [-9.57, 1.23, 12.96], [-8.55, 5.08, 14.08], [-10.34, 3.24, 14.42], [-7.75, 0.54, 16.33], [-5.96, 2.38, 16.67], [-6.98, 3.93, 17.79], [-9.57, 1.48, 17.92], [-8.55, 3.02, 19.04], [-10.34, 4.86, 19.38], [-7.54, 2.12, 21.04], [-5.79, 0.44, 21.6], [-7.32, 4.51, 22.29], [-9.58, 1.58, 22.57], [-8.36, 0.24, 23.86], [-10.7, 1.6, 24.84], [-2.38, 0.64, 6.88], [-0.65, 2.5, 6.59], [-1.76, 3.84, 7.88], [-4.46, 1.5, 8.04], [-3.38, 3.02, 9.14], [-5.16, 4.85, 9.48], [-2.58, 2.16, 11.38], [-0.79, 0.32, 11.71], [-1.81, 4.18, 12.83], [-4.4, 1.23, 12.96], [-3.38, 5.08, 14.08], [-5.17, 3.24, 14.42], [-2.58, 0.54, 16.33], [-0.79, 2.38, 16.67], [-1.81, 3.93, 17.79], [-4.4, 1.48, 17.92], [-3.38, 3.02, 19.04], [-5.17, 4.86, 19.38], [-2.67, 2.23, 21.41], [-0.91, 0.37, 21.65], [-1.98, 4.29, 22.84], [-4.45, 1.24, 23.15], [-3.7, 4.88, 24.21], [-6.82, 2.62, 23.89], [-17.89, 0.64, 6.88], [-16.16, 2.5, 6.59], [-17.27, 3.84, 7.88], [-19.97, 1.5, 8.04], [-18.89, 3.02, 9.14], [-20.67, 4.85, 9.48], [-18.09, 2.16, 11.38], [-16.3, 0.32, 11.71], [-17.32, 4.18, 12.83], [-19.91, 1.23, 12.96], [-18.89, 5.08, 14.08], [-20.68, 3.24, 14.42], [-18.09, 0.54, 16.33], [-16.3, 2.38, 16.67], [-17.32, 3.93, 17.79], [-19.91, 1.48, 17.92], [-18.89, 3.02, 19.04], [-20.68, 4.86, 19.38], [-18.08, 2.1, 21.31], [-16.25, 0.26, 21.66], [-17.17, 4.05, 22.8], [-19.94, 1.19, 22.92], [-18.93, 4.88, 23.77], [-0.26, 3.7, 24.58], [-19.75, 2.97, 36.63], [-1.83, 2.96, 36.41], [-1.14, 0.24, 35.93], [-19.13, 0.16, 34.72], [-18.35, 2.86, 34.3], [-0.44, 2.78, 33.94], [-1.08, 0.2, 32.63], [-19.37, 4.18, 32.24], [-18.61, 1.47, 31.87], [-0.47, 2.78, 30.56], [-20.39, 0.07, 30.2], [-17.99, 4.07, 29.78], [-18.65, 1.52, 28.51], [-0.73, 1.38, 28.12], [-20.62, 4.07, 27.76], [-18.0, 4.15, 26.28], [-1.78, 2.53, 26.21], [-19.98, 1.13, 25.7], [-14.58, 1.62, 36.63], [-17.34, 1.61, 36.41], [-16.65, 4.29, 35.93], [-13.96, 4.21, 34.72], [-13.18, 1.51, 34.3], [-15.95, 1.42, 33.94], [-16.59, 4.25, 32.63], [-14.2, 2.83, 32.24], [-13.44, 0.12, 31.87], [-16.0, 1.46, 30.55], [-15.24, 4.16, 30.18], [-12.83, 2.76, 29.78], [-13.5, 0.2, 28.53], [-16.27, 0.12, 28.07], [-15.48, 2.82, 27.73], [-12.89, 2.8, 26.45], [-17.31, 1.42, 26.13], [-14.86, 0.14, 25.67], [-9.41, 0.26, 36.63], [-12.17, 0.26, 36.41], [-11.48, 2.94, 35.93], [-8.79, 2.86, 34.72], [-8.01, 0.16, 34.3], [-10.78, 0.07, 33.94], [-11.42, 2.9, 32.63], [-9.03, 1.48, 32.24], [-8.27, 4.17, 31.87], [-10.82, 0.11, 30.56], [-10.05, 2.81, 30.19], [-7.67, 1.36, 29.76], [-8.32, 4.17, 28.46], [-11.09, 4.18, 28.07], [-10.3, 1.46, 27.78], [-7.67, 1.33, 26.38], [-12.18, 0.04, 26.18], [-9.77, 4.15, 25.52], [-4.24, 4.32, 36.63], [-7.0, 4.31, 36.41], [-6.31, 1.59, 35.93], [-3.62, 1.51, 34.72], [-2.84, 4.21, 34.3], [-5.61, 4.13, 33.94], [-6.25, 1.55, 32.63], [-3.86, 0.12, 32.24], [-3.1, 2.82, 31.87], [-5.65, 4.12, 30.52], [-4.89, 1.41, 30.18], [-2.49, -0.0, 29.79], [-3.14, 2.83, 28.53], [-5.9, 2.74, 28.03], [-5.11, 0.05, 27.72], [-2.42, -0.08, 26.47], [-6.86, 4.04, 26.15], [-4.41, 2.55, 25.58]], "largest_force_eV_per_A": 0.054}, "notes_on_the_results": {"warnings": ["The interface has rearranged, moving an atom of Cd in CdP₂ by 1.8 Å. The work includes that, and another search could end elsewhere."]}, "run_times": ["structure search with the learned potential PET-MAD and D3 (168 atoms): 246 s on 16 vCPUs (Intel Xeon).", "r²SCAN+rVV10 potentials and edges of a bulk crystal in our DFT code (12 atoms): 7 s on 16 vCPUs (AMD EPYC).", "HSE06 band edges of a bulk crystal in our DFT code (12 atoms): 13 s on 16 vCPUs (AMD EPYC).", "r²SCAN+rVV10 relaxation of a slab in our DFT code, 3 runs (72 to 168 atoms): 74 to 974 s each on 16 vCPUs (AMD EPYC, Intel Xeon).", "r²SCAN+rVV10 single point of a slab in our DFT code, 3 runs (72 to 168 atoms): 57 to 330 s each on 16 vCPUs (AMD EPYC)."]}